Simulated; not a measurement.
{"series": "Adsorption of Hf(NEt2)4 on TiN(111)", "what_changes": "how the surface is ended", "about": "These values are gathered from the members' own records, and the series may have further members that aren't given here. A pair of members is compared in the methods that have both. The methods disagree on it if two put it in opposite orders, each by more than any stated margin, and it's otherwise too close to tell if one is within that margin. Signs are counted likewise. A percentage is null where the mean size is within the margin. Agreement between methods doesn't show that they're right.", "quantities": [{"quantity": "adsorption energy, in eV", "methods_and_checks": ["Plane-wave PAW DFT, with one adsorbate in a periodic slab's cell. A learned potential proposed the poses, r²SCAN+rVV10 relaxed the best, and the other functionals took its lowest structure, which they relaxed again on metals and left as it was elsewhere, so another form may be lower in them. Each value is for the lowest structure found in which the adsorbate stays whole, counted from the clean slab and the free adsorbate, and is negative for binding. A member that reacted in every start, or in effect in its lowest structure, is missing. Reactions weren't searched for and no barrier was calculated, so a member with no remark on a lower product may be only metastable too. Members can also differ in their cell, as each one's coverage shows, and unlike surfaces in their slab's thickness and in how fully they're ended."], "members": [{"member": "TiN(111), with a full layer of NH in the places of the next N", "note": "0.7 per nm²; no bond to the surface; its class is unchecked against measurements", "r²SCAN+rVV10": -1.09, "rev-vdW-DF2": -0.88, "vdW-DF2": -0.89}, {"member": "TiN(111), with a full layer of O in the places of the next N", "note": "0.7 per nm²; N bonded to the surface's Ti at 2.03 Å, with 3 Ti–N bonds of the slab opened; its class is unchecked against measurements", "r²SCAN+rVV10": -2.07, "rev-vdW-DF2": -1.78, "vdW-DF2": -2.33}, {"member": "TiN(111), with a full layer of O in the places of the next N, and H on one O in three", "note": "0.6 per nm²; hydrogen-bonded; the search also met a lower product of a reaction, at -2.74 eV in r²SCAN+rVV10; its class is unchecked against measurements", "r²SCAN+rVV10": -1.46, "rev-vdW-DF2": -1.19, "vdW-DF2": -1.1}], "agreement": {"margin": 0.05, "all methods": {"on_each_member's_sign": {"agree": 3, "disagree": 0}, "on_each_pair's_order": {"agree": 3, "disagree": 0}}, "rev-vdW-DF2 against r²SCAN+rVV10": {"on_each_member's_sign": {"agree": 3, "disagree": 0}, "on_each_pair's_order": {"agree": 3, "disagree": 0}, "mean_difference": 0.257, "mean_absolute_difference_as_percent_of_the_mean_size": 16.7, "mean_absolute_difference_in_changes_between_members_as_percent_of_their_mean_size": 8.2}, "vdW-DF2 against r²SCAN+rVV10": {"on_each_member's_sign": {"agree": 3, "disagree": 0}, "on_each_pair's_order": {"agree": 3, "disagree": 0}, "mean_difference": 0.1, "mean_absolute_difference_as_percent_of_the_mean_size": 17.7, "mean_absolute_difference_in_changes_between_members_as_percent_of_their_mean_size": 63.3}}}]}